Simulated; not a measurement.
{"material": "Pm-3m TiIr₃(100) on P4₂/nmc ZrO₂(100)", "family": "metals on semiconductors and insulators", "design": {"substrate": "ZrO2 P4_2/nmc", "film": "TiIr3", "fit": 1}, "method": "One abrupt interface between two stoichiometric slabs in vacuum, at 0 K, with the film strained to the substrate. Indices are on the axes of each space group's standard setting. Each crystal was relaxed beforehand in r²SCAN+rVV10 in VASP. The learned potential PET-MAD ranked its faces and endings, and with D3 chose the arrangement, and but for magnetic metals and some other magnets set the film's thinning and inner displacements and each slab's far face, which DFT holds as they are. r²SCAN+rVV10 in our DFT code (PAW, 480 eV, dipole correction) relaxed up to 6 Å on each side of the interface, and the same atoms of each slab alone, for up to three pairs of endings. The values are those of the pair with the highest work of separation less the cost of its two cuts, which is the potential's less what the bare slabs gain in DFT. Band edges are those of the unstrained bulk crystals in HSE06, plus any spin–orbit shift from r²SCAN in VASP, lined up by the atoms' potentials in each slab's middle, and followed to the interface along any field there.", "check_against_measurements": {"summary": "The barriers were compared with published measurements on 249 pairs, whatever face was measured and with a pair's two barriers related by its measured gap, and were 0.45 eV off for electrons and 0.53 for holes (root mean square), with the largest misses on wide gaps. Their differences between two substrates under one metal beat predicting none, though for electrons only narrowly without the gaps of over 5 eV, but those between two metals on one substrate didn't: they were 0.44 eV off against 0.38, though 70% of those measured at 0.2 eV or more had the right sign. The works were compared with those of 62 pairs, mostly from liquid drops on ceramics or glass and then raised by 28% (the median by which the solid metals' calculated surface energies exceed their liquids' measured surface tensions), and were 0.76 J/m² too high on average, most of all on nitrides, SiC and diamond, and their differences were worse than predicting none (1.04 against 0.54 J/m²). The dipole is unchecked. Where two metals' barriers were calculated to differ by 0.65 eV or more, the measured difference was typically a third of that, so a ranking of metals is the calculation's, and may not hold in real contacts. The 25 electron barriers that were calculated at 0.6 eV or less, with 1.5 eV or more for holes, were 0.5 eV too low on average. About a fifth of the library was added after this comparison: most of its magnets, ordered alloys and semimetals, every crystal of over 24 atoms, and those with Pr, Nd or a noble gas. Eleven electron barriers with those metals, seven of them Cr's, were then 0.77 eV off, or 0.43 without Cr on BN, which was 2.2 eV too low. Three more were stopped unfinished.", "properties": {"electron barrier": {"bar": "missed, with an error in a change of substrate of 0.63 eV, against a bar of 0.40 and 1.31 for predicting no change", "least_change_taken_as_resolved": "0.65 eV"}, "hole barrier": {"bar": "missed, with an error in a change of substrate of 0.80 eV, against a bar of 0.40 and 1.71 for predicting no change", "least_change_taken_as_resolved": "0.8 eV"}}, "failed": {"a barrier's change between two metals on one substrate": "an error of 0.44 eV, against a bar of 0.40 and 0.38 for predicting no change", "work of separation": "an error in a change of 1.04 J/m², against a bar of 0.45 and 0.54 for predicting no change"}}, "known_limit": "Against measurements of liquid metals on crystals with a gap, this method's works of separation did worse than predicting no change. They are those of ideal, clean faces, and can be many times the measured ones, above all on diamond, SiC and nitrides.", "warnings": ["Nothing tests how far the two crystals would react in time, or whether this interface could be grown. Other faces, endings or oxygen contents can give very different values."], "substrate": {"formula": "ZrO2", "space_group": "P4_2/nmc", "lattice_lengths_A": [3.596, 3.596, 5.201], "face": "(100)", "cells_in_the_ending": 1, "outer_planes_before_relaxing": "ZrO₂, ZrO₂ at 1.8 Å", "on_the_relaxed_bare_face": "each element's outermost atom lies at a depth of 0.0 Å for O and 0.3 Å for Zr", "hse06_gap_eV": 5.69, "r2scan_rvv10_gap_without_spin_orbit_coupling_eV": 4.58, "spin_orbit_coupling_included": true, "bare_ionisation_energy_eV": 7.11, "bare_electron_affinity_eV": 1.42}, "film": {"formula": "TiIr3", "space_group": "Pm-3m", "lattice_lengths_A": [3.841, 3.841, 3.841], "face": "(100)", "cells_in_the_ending": 1, "outer_planes_before_relaxing": "TiIr, Ir₂ at 1.9 Å", "on_the_relaxed_bare_face": "each element's outermost atom lies at a depth of 0.0 Å for Ir and 0.1 Å for Ti", "note": "The lattice lengths are the unstrained crystal's, and the bare levels the strained film's.", "bare_work_function_eV": 5.19}, "fit": "4 cells of TiIr₃(100) on 3 of ZrO₂(100), with [011] along [001], in 56.1 Å² and 147 atoms; the film is strained by −0.7% and −4.2% in the plane and +2.1% along its normal", "values": {"electron_barrier_eV": 1.62, "hole_barrier_eV": 4.07, "work_of_separation_J_per_m2": 2.23, "shortest_distance_across_A": 1.99, "interface_dipole_eV": 2.15}, "standard_errors": {}, "definitions": {"electron_barrier_eV": "The substrate's conduction edge less the Fermi level.", "hole_barrier_eV": "The Fermi level less the substrate's valence edge.", "work_of_separation_J_per_m2": "The energy to part the interface into two relaxed slabs, with the film still strained.", "shortest_distance_across_A": "The shortest distance between an atom of the substrate and one of the film.", "interface_dipole_eV": "How far joining raises the film's levels against the substrate's, from where a common vacuum level puts them."}, "search": ["the learned potential PET-MAD, with D3's dispersion, relaxed 32 placings of 2 pairs of endings, and has a work of separation of 2.49 J/m² for this one", "ZrO₂ ends, before relaxing and in one cell of its face, in ZrO₂, ZrO₂ at 1.8 Å", "TiIr₃ ends, before relaxing and in one cell of its face, in TiIr, Ir₂ at 1.9 Å"], "other_endings": ["in the same DFT with TiIr₃ ending in Ir₂, TiIr at 1.9 Å, which ranks 0.46 J/m² behind: electron barrier 2.17 eV, hole barrier 3.52 eV, dipole +1.54 eV and work of separation 1.79 J/m², with a bare work function of 5.13 eV for TiIr₃ and Ir–O nearest across (its joined cell's furthest atom, of O, moved 0.54 Å)"], "bonding": "shortest distance across 1.99 Å (Ti–O, the film's atom first); contacts within 1.17 times their covalent radii and 0.7 Å of both atoms' shortest: Ti–O 7.1 per nm² at 1.99–2.26 Å, Ir–O 5.3 per nm² at 2.13–2.32 Å, Ir–Zr 5.3 per nm² at 2.58–2.84 Å", "structure": {"cell_A": [[0.0, 5.201, 0.0], [-10.788, 0.0, 0.0], [0.0, 0.0, 43.2]], "symbols": "Zr O O Zr O O Zr O O Zr O O Zr O O Zr O O Zr O O Zr O O Zr O O Zr O O Zr O O Zr O O Zr O O Zr O O Zr O O Zr O O Zr O O Zr O O Zr O O Zr O O Zr O O Zr O O Zr O O Zr O O Zr O O Zr O O Zr O O Zr O O Zr O O Zr O O Zr O O Zr O O Zr O O Ir Ir Ti Ir Ir Ir Ti Ir Ir Ir Ti Ir Ir Ir Ti Ir Ir Ir Ti Ir Ir Ir Ti Ir Ir Ir Ti Ir Ir Ir Ti Ir Ir Ir Ti Ir Ir Ir Ti Ir Ir Ir Ti Ir Ir Ir Ti Ir", "substrate_atoms": 99, "positions_from_the_learned_potential_A": [[-7.19, 2.11, 6.94], [-5.39, 0.98, 6.6], [-5.39, 3.43, 6.66], [-5.39, 4.76, 8.21], [-7.19, 0.75, 8.46], [-7.19, 3.39, 8.49], [-7.19, 2.55, 10.43], [-5.39, 1.6, 10.43], [-5.4, 4.19, 10.27], [-5.39, 0.0, 12.11], [-7.19, 1.04, 12.11], [-7.19, 3.64, 12.11], [-7.19, 2.6, 13.91], [-5.39, 1.56, 13.91], [-5.39, 4.16, 13.91], [-5.39, 0.0, 15.71], [-7.19, 1.04, 15.71], [-7.19, 3.64, 15.71], [-7.19, 2.6, 17.51], [-5.39, 1.56, 17.51], [-5.39, 4.16, 17.51], [-5.39, 0.0, 19.3], [-7.19, 1.04, 19.3], [-7.19, 3.64, 19.3], [-7.17, 2.57, 21.07], [-5.38, 1.58, 21.04], [-5.45, 4.17, 21.18], [-5.41, 4.97, 23.09], [-7.11, 1.04, 22.9], [-7.24, 3.69, 22.98], [-7.3, 2.58, 24.69], [-5.96, 1.03, 25.27], [-5.14, 3.66, 24.75], [-3.6, 2.11, 6.94], [-1.8, 0.98, 6.6], [-1.8, 3.43, 6.66], [-1.8, 4.76, 8.21], [-3.59, 0.75, 8.46], [-3.6, 3.39, 8.49], [-3.59, 2.55, 10.43], [-1.8, 1.6, 10.43], [-1.8, 4.19, 10.27], [-1.8, 0.0, 12.11], [-3.6, 1.04, 12.11], [-3.6, 3.64, 12.11], [-3.6, 2.6, 13.91], [-1.8, 1.56, 13.91], [-1.8, 4.16, 13.91], [-1.8, 0.0, 15.71], [-3.6, 1.04, 15.71], [-3.6, 3.64, 15.71], [-3.6, 2.6, 17.51], [-1.8, 1.56, 17.51], [-1.8, 4.16, 17.51], [-1.8, 0.0, 19.3], [-3.6, 1.04, 19.3], [-3.6, 3.64, 19.3], [-3.61, 2.58, 21.01], [-1.85, 1.49, 21.23], [-1.78, 4.11, 21.04], [-1.8, 5.04, 22.89], [-3.71, 0.95, 23.12], [-3.51, 3.63, 22.8], [-3.38, 2.41, 24.56], [-1.67, 1.13, 24.75], [-1.77, 3.74, 24.66], [-0.0, 2.11, 6.94], [-8.99, 0.98, 6.6], [-8.99, 3.43, 6.66], [-8.99, 4.76, 8.21], [-10.79, 0.75, 8.46], [-0.0, 3.39, 8.49], [-10.78, 2.55, 10.43], [-8.99, 1.6, 10.43], [-8.99, 4.19, 10.27], [-8.99, 0.0, 12.11], [0.0, 1.04, 12.11], [0.0, 3.64, 12.11], [0.0, 2.6, 13.91], [-8.99, 1.56, 13.91], [-8.99, 4.16, 13.91], [-8.99, 0.0, 15.71], [0.0, 1.04, 15.71], [0.0, 3.64, 15.71], [0.0, 2.6, 17.51], [-8.99, 1.56, 17.51], [-8.99, 4.16, 17.51], [-8.99, 0.0, 19.3], [0.0, 1.04, 19.3], [0.0, 3.64, 19.3], [-0.01, 2.56, 21.03], [-8.97, 1.54, 21.14], [-8.95, 4.14, 21.11], [-8.95, 5.14, 22.93], [-10.77, 0.99, 22.84], [-0.05, 3.64, 22.78], [-0.02, 2.4, 24.46], [-8.98, 1.33, 24.72], [-9.28, 3.94, 24.75], [-3.01, 5.01, 36.6], [-5.71, 5.01, 36.6], [-4.36, 3.71, 34.69], [-4.36, 1.11, 34.73], [-3.01, 5.01, 32.76], [-5.71, 5.01, 32.76], [-4.32, 3.68, 30.84], [-4.33, 1.08, 30.79], [-3.02, 5.01, 28.74], [-5.69, 4.97, 28.89], [-4.6, 3.79, 26.87], [-4.34, 1.19, 26.85], [-8.41, 5.01, 36.6], [-0.31, 5.01, 36.6], [-9.75, 3.71, 34.69], [-9.75, 1.11, 34.73], [-8.41, 5.01, 32.76], [-0.31, 5.01, 32.76], [-9.77, 3.69, 30.84], [-9.82, 1.09, 30.8], [-8.46, 5.01, 28.89], [-0.31, 5.05, 28.73], [-9.67, 4.04, 26.72], [-9.59, 1.35, 26.82], [-5.71, 2.41, 36.6], [-8.4, 2.41, 36.6], [-7.05, 1.11, 34.69], [-7.06, 3.71, 34.73], [-5.71, 2.41, 32.76], [-8.4, 2.41, 32.76], [-7.08, 1.12, 30.85], [-7.04, 3.71, 30.81], [-5.68, 2.37, 28.91], [-8.42, 2.38, 29.0], [-6.92, 0.91, 27.04], [-7.17, 3.55, 27.1], [-0.32, 2.41, 36.6], [-3.01, 2.41, 36.6], [-1.66, 1.11, 34.69], [-1.66, 3.71, 34.73], [-0.32, 2.41, 32.76], [-3.01, 2.41, 32.76], [-1.67, 1.16, 30.76], [-1.65, 3.75, 30.75], [-0.3, 2.46, 28.76], [-3.0, 2.42, 28.76], [-1.64, 1.04, 26.82], [-1.68, 3.66, 26.75]], "relaxed_positions_A": [[-7.19, 2.11, 6.94], [-5.39, 0.98, 6.6], [-5.39, 3.43, 6.66], [-5.39, 4.76, 8.21], [-7.19, 0.75, 8.46], [-7.19, 3.39, 8.49], [-7.19, 2.55, 10.43], [-5.39, 1.6, 10.43], [-5.4, 4.19, 10.27], [-5.39, 0.0, 12.11], [-7.19, 1.04, 12.11], [-7.19, 3.64, 12.11], [-7.19, 2.6, 13.91], [-5.39, 1.56, 13.91], [-5.39, 4.16, 13.91], [-5.39, 0.0, 15.71], [-7.19, 1.04, 15.71], [-7.19, 3.64, 15.71], [-7.19, 2.6, 17.51], [-5.39, 1.56, 17.51], [-5.39, 4.16, 17.51], [-5.39, 0.0, 19.3], [-7.19, 1.04, 19.3], [-7.19, 3.64, 19.3], [-7.17, 2.6, 21.11], [-5.37, 1.64, 20.95], [-5.45, 4.22, 21.2], [-5.42, 4.98, 23.16], [-7.08, 1.07, 22.84], [-7.26, 3.73, 23.01], [-7.27, 2.59, 24.73], [-5.98, 0.94, 25.22], [-5.17, 3.58, 24.74], [-3.6, 2.11, 6.94], [-1.8, 0.98, 6.6], [-1.8, 3.43, 6.66], [-1.8, 4.76, 8.21], [-3.59, 0.75, 8.46], [-3.6, 3.39, 8.49], [-3.59, 2.55, 10.43], [-1.8, 1.6, 10.43], [-1.8, 4.19, 10.27], [-1.8, 0.0, 12.11], [-3.6, 1.04, 12.11], [-3.6, 3.64, 12.11], [-3.6, 2.6, 13.91], [-1.8, 1.56, 13.91], [-1.8, 4.16, 13.91], [-1.8, 0.0, 15.71], [-3.6, 1.04, 15.71], [-3.6, 3.64, 15.71], [-3.6, 2.6, 17.51], [-1.8, 1.56, 17.51], [-1.8, 4.16, 17.51], [-1.8, 0.0, 19.3], [-3.6, 1.04, 19.3], [-3.6, 3.64, 19.3], [-3.62, 2.6, 21.05], [-1.85, 1.52, 21.18], [-1.78, 4.14, 21.05], [-1.79, 5.06, 22.92], [-3.72, 1.0, 23.07], [-3.52, 3.67, 22.82], [-3.36, 2.43, 24.56], [-1.67, 1.13, 24.76], [-1.76, 3.75, 24.64], [-0.0, 2.11, 6.94], [-8.99, 0.98, 6.6], [-8.99, 3.43, 6.66], [-8.99, 4.76, 8.21], [-10.79, 0.75, 8.46], [-0.0, 3.39, 8.49], [-10.78, 2.55, 10.43], [-8.99, 1.6, 10.43], [-8.99, 4.19, 10.27], [-8.99, 0.0, 12.11], [0.0, 1.04, 12.11], [0.0, 3.64, 12.11], [0.0, 2.6, 13.91], [-8.99, 1.56, 13.91], [-8.99, 4.16, 13.91], [-8.99, 0.0, 15.71], [0.0, 1.04, 15.71], [0.0, 3.64, 15.71], [0.0, 2.6, 17.51], [-8.99, 1.56, 17.51], [-8.99, 4.16, 17.51], [-8.99, 0.0, 19.3], [0.0, 1.04, 19.3], [0.0, 3.64, 19.3], [-0.01, 2.56, 21.05], [-8.98, 1.56, 21.12], [-8.95, 4.16, 21.1], [-8.94, 5.16, 22.95], [-10.78, 1.01, 22.83], [-0.03, 3.66, 22.78], [-0.01, 2.42, 24.46], [-8.96, 1.35, 24.64], [-9.32, 3.99, 24.77], [-3.04, 4.95, 36.66], [-5.73, 4.95, 36.66], [-4.38, 3.65, 34.75], [-4.39, 1.05, 34.8], [-3.04, 4.95, 32.82], [-5.73, 4.95, 32.82], [-4.34, 3.63, 30.85], [-4.36, 1.03, 30.84], [-3.03, 4.95, 28.79], [-5.73, 4.91, 28.91], [-4.62, 3.67, 26.92], [-4.33, 1.09, 26.84], [-8.43, 4.95, 36.66], [-0.34, 4.95, 36.66], [-9.78, 3.65, 34.75], [-9.78, 1.05, 34.8], [-8.43, 4.95, 32.82], [-0.34, 4.95, 32.82], [-9.8, 3.65, 30.87], [-9.83, 1.05, 30.86], [-8.48, 4.97, 28.93], [-0.34, 4.99, 28.8], [-9.72, 4.07, 26.73], [-9.52, 1.41, 26.79], [-5.73, 2.35, 36.66], [-8.43, 2.35, 36.66], [-7.08, 1.05, 34.75], [-7.08, 3.65, 34.8], [-5.73, 2.35, 32.82], [-8.43, 2.35, 32.82], [-7.09, 1.04, 30.88], [-7.07, 3.64, 30.87], [-5.71, 2.29, 28.93], [-8.46, 2.33, 29.05], [-6.91, 0.8, 26.98], [-7.22, 3.47, 27.15], [-0.34, 2.35, 36.66], [-3.04, 2.35, 36.66], [-1.69, 1.05, 34.75], [-1.69, 3.65, 34.8], [-0.34, 2.35, 32.82], [-3.04, 2.35, 32.82], [-1.7, 1.07, 30.79], [-1.68, 3.67, 30.81], [-0.31, 2.39, 28.79], [-3.02, 2.36, 28.78], [-1.62, 1.04, 26.86], [-1.7, 3.64, 26.77]], "largest_force_eV_per_A": 0.063}, "run_times": ["structure search with the learned potential PET-MAD and D3 (147 atoms): 382 s on 16 vCPUs (AMD EPYC).", "r²SCAN+rVV10 potentials and edges of a bulk crystal in our DFT code (6 atoms): 4 s on 16 vCPUs (AMD EPYC).", "HSE06 band edges of a bulk crystal in our DFT code (6 atoms): 6 s on 16 vCPUs (AMD EPYC).", "r²SCAN+rVV10 relaxation of a slab in our DFT code, 5 runs (48 to 147 atoms): 24 to 1,095 s each on 16 vCPUs (AMD EPYC, Intel Xeon).", "r²SCAN+rVV10 single point of a slab in our DFT code, 2 runs (147 atoms): 157 to 187 s each on 60 vCPUs (AMD EPYC).", "r²SCAN+rVV10 single point of a slab in our DFT code, 3 runs (48 to 99 atoms): 26 to 127 s each on 16 vCPUs (AMD EPYC)."]}